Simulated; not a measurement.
{"material": "P4/nmm Ta₂Se(001) on F-43m InAs(110)", "family": "metals on semiconductors and insulators", "design": {"substrate": "InAs", "film": "Ta2Se", "fit": 1}, "method": "One abrupt interface between two stoichiometric slabs in vacuum, at 0 K, with the film strained to the substrate. Indices are on the axes of each space group's standard setting. Each crystal was relaxed beforehand in r²SCAN+rVV10 in VASP. The learned potential PET-MAD ranked its faces and endings, and with D3 chose the arrangement, and but for magnetic metals and some other magnets set the film's thinning and inner displacements and each slab's far face, which DFT holds as they are. r²SCAN+rVV10 in our DFT code (PAW, 480 eV, dipole correction) relaxed up to 6 Å on each side of the interface, and the same atoms of each slab alone, for up to three pairs of endings. The values are those of the pair with the highest work of separation less the cost of its two cuts, which is the potential's less what the bare slabs gain in DFT. Band edges are those of the unstrained bulk crystals in HSE06, plus any spin–orbit shift from r²SCAN in VASP, lined up by the atoms' potentials in each slab's middle, and followed to the interface along any field there.", "check_against_measurements": {"summary": "The barriers were compared with published measurements on 249 pairs, whatever face was measured and with a pair's two barriers related by its measured gap, and were 0.45 eV off for electrons and 0.53 for holes (root mean square), with the largest misses on wide gaps. Their differences between two substrates under one metal beat predicting none, though for electrons only narrowly without the gaps of over 5 eV, but those between two metals on one substrate didn't: they were 0.44 eV off against 0.38, though 70% of those measured at 0.2 eV or more had the right sign. The works were compared with those of 62 pairs, mostly from liquid drops on ceramics or glass and then raised by 28% (the median by which the solid metals' calculated surface energies exceed their liquids' measured surface tensions), and were 0.76 J/m² too high on average, most of all on nitrides, SiC and diamond, and their differences were worse than predicting none (1.04 against 0.54 J/m²). The dipole is unchecked. Where two metals' barriers were calculated to differ by 0.65 eV or more, the measured difference was typically a third of that, so a ranking of metals is the calculation's, and may not hold in real contacts. The 25 electron barriers that were calculated at 0.6 eV or less, with 1.5 eV or more for holes, were 0.5 eV too low on average. About a fifth of the library was added after this comparison: most of its magnets, ordered alloys and semimetals, every crystal of over 24 atoms, and those with Pr, Nd or a noble gas. Eleven electron barriers with those metals, seven of them Cr's, were then 0.77 eV off, or 0.43 without Cr on BN, which was 2.2 eV too low. Three more were stopped unfinished.", "properties": {"electron barrier": {"bar": "missed, with an error in a change of substrate of 0.63 eV, against a bar of 0.40 and 1.31 for predicting no change", "least_change_taken_as_resolved": "0.65 eV"}, "hole barrier": {"bar": "missed, with an error in a change of substrate of 0.80 eV, against a bar of 0.40 and 1.71 for predicting no change", "least_change_taken_as_resolved": "0.8 eV"}}, "failed": {"a barrier's change between two metals on one substrate": "an error of 0.44 eV, against a bar of 0.40 and 0.38 for predicting no change", "work of separation": "an error in a change of 1.04 J/m², against a bar of 0.45 and 0.54 for predicting no change"}}, "known_limit": "Against measurements of liquid metals on crystals with a gap, this method's works of separation did worse than predicting no change. They are those of ideal, clean faces, and can be many times the measured ones, above all on diamond, SiC and nitrides. Our DFT code often warns that a k-mesh, which is shifted off Γ, lacks the crystal's symmetry. For 107 bulk crystals with that warning, the HSE06 gaps were within 0.1 eV of VASP's. Its effect on the slabs is untested.", "warnings": ["Nothing tests how far the two crystals would react in time, or whether this interface could be grown. Other faces, endings or oxygen contents can give very different values."], "caution": "Some of these results are doubtful; see the notes after them.", "substrate": {"formula": "InAs", "space_group": "F-43m", "lattice_lengths_A": [6.088, 6.088, 6.088], "face": "(110)", "cells_in_the_ending": 1, "outer_planes_before_relaxing": "InAs, InAs at 2.2 Å", "on_the_relaxed_bare_face": "each element's outermost atom lies at a depth of 0.0 Å for As and 0.7 Å for In", "hse06_gap_eV": 0.29, "r2scan_rvv10_gap_without_spin_orbit_coupling_eV": 0.12, "spin_orbit_coupling_included": true, "bare_ionisation_energy_eV": 5.13, "bare_electron_affinity_eV": 4.84}, "film": {"formula": "Ta2Se", "space_group": "P4/nmm", "lattice_lengths_A": [3.366, 3.366, 9.98], "face": "(001)", "cells_in_the_ending": 1, "outer_planes_before_relaxing": "Se, Ta at 1.2 Å, Ta at 2.8 Å", "on_the_relaxed_bare_face": "each element's outermost atom lies at a depth of 0.0 Å for Se and 1.2 Å for Ta", "note": "The lattice lengths are the unstrained crystal's, and the bare levels the strained film's.", "bare_work_function_eV": 3.82}, "fit": "9 cells of Ta₂Se(001) on 4 of InAs(110), with [130] along [1-1-1], in 104.8 Å² and 196 atoms; the film is strained by +4.4% and −1.6% in the plane and −0.7% along its normal", "values": {"electron_barrier_eV": -0.63, "hole_barrier_eV": 0.92, "work_of_separation_J_per_m2": 0.31, "shortest_distance_across_A": 3.39, "interface_dipole_eV": -0.38}, "standard_errors": {"electron_barrier_eV": 0.63, "hole_barrier_eV": 0.63, "interface_dipole_eV": 0.63}, "definitions": {"electron_barrier_eV": "The substrate's conduction edge less the Fermi level.", "hole_barrier_eV": "The Fermi level less the substrate's valence edge.", "work_of_separation_J_per_m2": "The energy to part the interface into two relaxed slabs, with the film still strained.", "shortest_distance_across_A": "The shortest distance between an atom of the substrate and one of the film.", "interface_dipole_eV": "How far joining raises the film's levels against the substrate's, from where a common vacuum level puts them.", "standard_errors": "Rough allowances for tied endings, a field in a slab, charge in r²SCAN's bands or a semimetal's gap on the k-mesh. They aren't statistical, and leave out the method's own error."}, "search": ["the learned potential PET-MAD, with D3's dispersion, relaxed 32 placings, and has a work of separation of 0.36 J/m² for this one", "InAs ends, before relaxing and in one cell of its face, in InAs, InAs at 2.2 Å", "Ta₂Se ends, before relaxing and in one cell of its face, in Se, Ta at 1.2 Å, Ta at 2.8 Å"], "other_endings": [], "bonding": "shortest distance across 3.39 Å (Se–As, the film's atom first); contacts within 1.17 times their covalent radii and 0.7 Å of both atoms' shortest: none", "structure": {"cell_A": [[8.609, 6.088, 0.0], [-8.609, 6.088, 0.0], [0.0, 0.0, 56.0]], "symbols": "In As In As In As In As In As In As In As In As In As In As In As In As In As In As In As In As In As In As In As In As In As In As In As In As In As In As In As In As In As In As In As In As In As In As In As In As In As In As In As In As In As In As In As In As Se Ta Ta Ta Ta Se Se Ta Ta Ta Ta Se Se Ta Ta Ta Ta Se Se Ta Ta Ta Ta Se Se Ta Ta Ta Ta Se Se Ta Ta Ta Ta Se Se Ta Ta Ta Ta Se Se Ta Ta Ta Ta Se Se Ta Ta Ta Ta Se Se Ta Ta Ta Ta Se Se Ta Ta Ta Ta Se Se Ta Ta Ta Ta Se Se Ta Ta Ta Ta Se Se Ta Ta Ta Ta Se Se Ta Ta Ta Ta Se Se Ta Ta Ta Ta Se Se Ta Ta Ta Ta Se Se Ta Ta Ta Ta Se", "substrate_atoms": 88, "positions_from_the_learned_potential_A": [[-4.3, 6.52, 7.82], [-2.15, 7.81, 7.08], [-2.14, 9.12, 9.4], [4.31, 4.55, 9.52], [-4.3, 6.11, 11.67], [-2.15, 7.64, 11.61], [-2.15, 9.13, 13.79], [4.3, 4.57, 13.79], [8.61, 6.09, 15.94], [-2.15, 7.61, 15.94], [-2.15, 9.13, 18.09], [-0.0, 10.65, 18.09], [-4.3, 6.09, 20.24], [-2.15, 7.61, 20.24], [-2.15, 9.13, 22.4], [4.3, 4.57, 22.4], [-4.31, 6.09, 24.52], [-2.16, 7.62, 24.56], [-2.17, 9.11, 26.74], [4.29, 4.55, 26.67], [-4.34, 6.48, 28.41], [-2.16, 7.78, 29.03], [0.0, 0.43, 7.82], [2.16, 1.72, 7.08], [2.16, 3.03, 9.4], [0.01, 4.55, 9.52], [0.0, 0.02, 11.67], [2.16, 1.55, 11.61], [2.15, 3.04, 13.79], [0.0, 4.57, 13.79], [4.3, 6.09, 15.94], [-6.46, 7.61, 15.94], [2.15, 3.04, 18.09], [4.3, 4.57, 18.09], [0.0, 0.0, 20.24], [2.15, 1.52, 20.24], [2.15, 3.04, 22.4], [0.0, 4.57, 22.4], [-0.01, 0.01, 24.52], [2.15, 1.53, 24.56], [2.14, 3.03, 26.73], [-0.01, 4.54, 26.67], [-0.02, 0.39, 28.41], [2.14, 1.73, 29.03], [0.0, 6.52, 7.82], [2.16, 7.81, 7.08], [2.16, 9.12, 9.4], [0.01, 10.64, 9.52], [0.0, 6.11, 11.67], [2.16, 7.64, 11.61], [2.15, 9.13, 13.79], [0.0, 10.65, 13.79], [-4.3, 6.09, 15.94], [2.15, 7.61, 15.94], [2.15, 9.13, 18.09], [-4.3, 4.57, 18.09], [0.0, 6.09, 20.24], [2.15, 7.61, 20.24], [2.15, 9.13, 22.4], [0.0, 10.65, 22.4], [-0.01, 6.1, 24.51], [2.15, 7.63, 24.57], [2.13, 9.11, 26.76], [-0.02, 10.63, 26.69], [-0.01, 6.48, 28.39], [2.14, 7.77, 29.07], [4.31, 6.52, 7.82], [-2.15, 1.72, 7.08], [-2.14, 3.03, 9.4], [-4.3, 4.55, 9.52], [4.31, 6.11, 11.67], [-2.15, 1.55, 11.61], [-2.15, 3.04, 13.79], [-4.3, 4.57, 13.79], [-0.0, 6.09, 15.94], [6.46, 7.61, 15.94], [-2.15, 3.04, 18.09], [-0.0, 4.57, 18.09], [4.3, 6.09, 20.24], [-2.15, 1.52, 20.24], [-2.15, 3.04, 22.4], [-4.3, 4.57, 22.4], [4.3, 6.11, 24.51], [-2.15, 1.54, 24.57], [-2.17, 3.03, 26.77], [-4.32, 4.54, 26.69], [4.3, 6.48, 28.4], [-2.16, 1.71, 29.08], [-2.81, 6.52, 48.92], [-3.29, 8.88, 47.73], [-2.81, 6.52, 46.14], [-3.29, 8.89, 44.63], [-2.81, 6.52, 43.02], [-3.29, 8.88, 41.82], [-2.81, 6.52, 39.04], [-3.29, 8.89, 37.84], [-2.81, 6.52, 36.23], [-3.29, 8.88, 34.73], [-2.81, 6.52, 33.13], [-3.3, 8.89, 31.96], [-4.73, 3.81, 48.92], [-5.2, 6.18, 47.73], [-4.72, 3.81, 46.14], [-5.2, 6.18, 44.63], [-4.72, 3.81, 43.02], [-5.2, 6.18, 41.82], [-4.72, 3.81, 39.04], [-5.2, 6.18, 37.84], [-4.72, 3.81, 36.23], [-5.2, 6.18, 34.72], [-4.72, 3.81, 33.12], [-5.19, 6.17, 31.93], [1.97, 7.19, 48.92], [1.49, 9.56, 47.73], [1.98, 7.19, 46.14], [1.5, 9.56, 44.63], [1.97, 7.19, 43.02], [1.49, 9.56, 41.82], [1.97, 7.19, 39.04], [1.5, 9.56, 37.84], [1.97, 7.19, 36.23], [1.49, 9.56, 34.72], [1.97, 7.2, 33.13], [1.49, 9.57, 31.94], [2.93, 2.46, 48.92], [2.45, 4.82, 47.73], [2.93, 2.46, 46.14], [2.45, 4.83, 44.63], [2.93, 2.46, 43.02], [2.45, 4.83, 41.82], [2.93, 2.46, 39.04], [2.45, 4.83, 37.84], [2.93, 2.46, 36.23], [2.45, 4.83, 34.71], [2.92, 2.47, 33.12], [2.45, 4.83, 31.9], [-7.6, 5.84, 48.92], [0.54, 2.12, 47.73], [-7.59, 5.84, 46.14], [0.54, 2.12, 44.63], [-7.59, 5.84, 43.02], [0.54, 2.12, 41.82], [-7.59, 5.84, 39.04], [0.54, 2.12, 37.84], [-7.59, 5.84, 36.23], [0.53, 2.12, 34.73], [-7.59, 5.85, 33.12], [0.53, 2.12, 31.96], [-0.9, 9.22, 48.92], [7.23, 5.5, 47.73], [-0.89, 9.22, 46.14], [7.24, 5.5, 44.63], [-0.9, 9.22, 43.02], [7.23, 5.5, 41.82], [-0.9, 9.22, 39.04], [7.24, 5.5, 37.84], [-0.9, 9.22, 36.23], [7.24, 5.5, 34.71], [-0.9, 9.23, 33.12], [7.24, 5.5, 31.9], [0.06, 4.49, 48.92], [-0.42, 6.85, 47.73], [0.06, 4.49, 46.14], [-0.42, 6.86, 44.63], [0.06, 4.49, 43.02], [-0.42, 6.85, 41.82], [0.06, 4.49, 39.04], [-0.42, 6.86, 37.84], [0.06, 4.49, 36.23], [-0.42, 6.86, 34.73], [0.07, 4.48, 33.13], [-0.41, 6.85, 31.94], [-1.86, 1.78, 48.92], [-2.33, 4.15, 47.73], [-1.85, 1.78, 46.14], [-2.33, 4.15, 44.63], [-1.85, 1.78, 43.02], [-2.33, 4.15, 41.82], [-1.85, 1.78, 39.04], [-2.33, 4.15, 37.84], [-1.85, 1.78, 36.23], [-2.33, 4.15, 34.72], [-1.85, 1.78, 33.12], [-2.34, 4.16, 31.92], [4.84, 5.17, 48.92], [4.36, 7.53, 47.73], [4.85, 5.17, 46.14], [4.37, 7.53, 44.63], [4.84, 5.17, 43.02], [4.36, 7.53, 41.82], [4.84, 5.16, 39.04], [4.37, 7.53, 37.84], [4.84, 5.16, 36.23], [4.36, 7.53, 34.73], [4.85, 5.17, 33.12], [4.36, 7.53, 31.95]], "relaxed_positions_A": [[-4.3, 6.52, 7.82], [-2.15, 7.81, 7.08], [-2.14, 9.12, 9.4], [4.31, 4.55, 9.52], [-4.3, 6.11, 11.67], [-2.15, 7.64, 11.61], [-2.15, 9.13, 13.79], [4.3, 4.57, 13.79], [8.61, 6.09, 15.94], [-2.15, 7.61, 15.94], [-2.15, 9.13, 18.09], [0.0, 10.65, 18.09], [-4.3, 6.09, 20.24], [-2.15, 7.61, 20.24], [-2.15, 9.13, 22.4], [4.3, 4.57, 22.4], [-4.29, 6.09, 24.53], [-2.15, 7.62, 24.55], [-2.13, 9.11, 26.74], [4.33, 4.55, 26.65], [-4.27, 6.5, 28.39], [-2.11, 7.8, 29.03], [0.0, 0.43, 7.82], [2.16, 1.72, 7.08], [2.16, 3.03, 9.4], [0.01, 4.55, 9.52], [0.0, 0.02, 11.67], [2.16, 1.55, 11.61], [2.15, 3.04, 13.79], [0.0, 4.57, 13.79], [4.3, 6.09, 15.94], [-6.46, 7.61, 15.94], [2.15, 3.04, 18.09], [4.3, 4.57, 18.09], [0.0, 0.0, 20.24], [2.15, 1.52, 20.24], [2.15, 3.04, 22.4], [0.0, 4.57, 22.4], [0.01, 0.01, 24.53], [2.16, 1.53, 24.55], [2.18, 3.02, 26.74], [0.01, 4.52, 26.64], [0.05, 0.41, 28.43], [2.2, 1.75, 29.05], [0.0, 6.52, 7.82], [2.16, 7.81, 7.08], [2.16, 9.12, 9.4], [0.01, 10.64, 9.52], [0.0, 6.11, 11.67], [2.16, 7.64, 11.61], [2.15, 9.13, 13.79], [0.0, 10.65, 13.79], [-4.3, 6.09, 15.94], [2.15, 7.61, 15.94], [2.15, 9.13, 18.09], [-4.3, 4.57, 18.09], [0.0, 6.09, 20.24], [2.15, 7.61, 20.24], [2.15, 9.13, 22.4], [0.0, 10.65, 22.4], [0.01, 6.1, 24.52], [2.16, 7.64, 24.57], [2.16, 9.09, 26.8], [0.02, 10.64, 26.69], [0.03, 6.46, 28.36], [2.18, 7.75, 29.08], [4.31, 6.52, 7.82], [-2.15, 1.72, 7.08], [-2.14, 3.03, 9.4], [-4.3, 4.55, 9.52], [4.31, 6.11, 11.67], [-2.15, 1.55, 11.61], [-2.15, 3.04, 13.79], [-4.3, 4.57, 13.79], [0.0, 6.09, 15.94], [6.46, 7.61, 15.94], [-2.15, 3.04, 18.09], [0.0, 4.57, 18.09], [4.3, 6.09, 20.24], [-2.15, 1.52, 20.24], [-2.15, 3.04, 22.4], [-4.3, 4.57, 22.4], [4.31, 6.11, 24.52], [-2.14, 1.54, 24.57], [-2.14, 3.0, 26.79], [-4.29, 4.53, 26.68], [4.35, 6.46, 28.41], [-2.12, 1.71, 29.1], [-2.84, 6.54, 48.97], [-3.32, 8.91, 47.78], [-2.84, 6.54, 46.19], [-3.32, 8.91, 44.68], [-2.84, 6.54, 43.07], [-3.32, 8.91, 41.88], [-2.84, 6.54, 39.09], [-3.32, 8.91, 37.89], [-2.84, 6.54, 36.28], [-3.32, 8.91, 34.78], [-2.84, 6.54, 33.17], [-3.33, 8.91, 31.99], [-4.76, 3.84, 48.97], [-5.24, 6.2, 47.78], [-4.75, 3.84, 46.19], [-5.23, 6.2, 44.68], [-4.75, 3.84, 43.07], [-5.23, 6.2, 41.88], [-4.75, 3.83, 39.09], [-5.23, 6.2, 37.89], [-4.75, 3.83, 36.28], [-5.23, 6.2, 34.77], [-4.75, 3.84, 33.17], [-5.22, 6.19, 31.96], [1.94, 7.22, 48.97], [1.46, 9.58, 47.78], [1.94, 7.22, 46.19], [1.46, 9.59, 44.68], [1.94, 7.22, 43.07], [1.46, 9.58, 41.88], [1.94, 7.22, 39.09], [1.46, 9.59, 37.89], [1.94, 7.22, 36.28], [1.46, 9.59, 34.78], [1.94, 7.22, 33.16], [1.46, 9.6, 31.98], [2.9, 2.48, 48.97], [2.42, 4.85, 47.78], [2.9, 2.48, 46.19], [2.42, 4.85, 44.68], [2.9, 2.48, 43.07], [2.42, 4.85, 41.88], [2.9, 2.48, 39.09], [2.42, 4.85, 37.89], [2.9, 2.48, 36.28], [2.42, 4.85, 34.77], [2.89, 2.48, 33.16], [2.42, 4.85, 31.94], [-7.63, 5.87, 48.97], [0.5, 2.14, 47.78], [-7.62, 5.86, 46.19], [0.51, 2.14, 44.68], [-7.62, 5.87, 43.07], [0.51, 2.14, 41.88], [-7.62, 5.86, 39.09], [0.51, 2.14, 37.89], [-7.62, 5.86, 36.28], [0.5, 2.14, 34.78], [-7.62, 5.87, 33.17], [0.5, 2.15, 31.99], [-0.93, 9.25, 48.97], [7.2, 5.52, 47.78], [-0.93, 9.25, 46.19], [7.2, 5.53, 44.68], [-0.93, 9.25, 43.07], [7.2, 5.53, 41.88], [-0.93, 9.25, 39.09], [7.2, 5.53, 37.89], [-0.93, 9.25, 36.28], [7.2, 5.53, 34.77], [-0.93, 9.25, 33.17], [7.2, 5.52, 31.95], [0.03, 4.51, 48.97], [-0.45, 6.88, 47.78], [0.03, 4.51, 46.19], [-0.45, 6.88, 44.68], [0.03, 4.51, 43.07], [-0.45, 6.88, 41.88], [0.03, 4.51, 39.09], [-0.45, 6.88, 37.89], [0.03, 4.51, 36.28], [-0.45, 6.88, 34.78], [0.03, 4.51, 33.16], [-0.44, 6.88, 31.98], [-1.89, 1.81, 48.97], [-2.37, 4.17, 47.78], [-1.88, 1.81, 46.19], [-2.36, 4.17, 44.68], [-1.88, 1.81, 43.07], [-2.36, 4.17, 41.88], [-1.88, 1.8, 39.09], [-2.36, 4.17, 37.89], [-1.88, 1.81, 36.28], [-2.36, 4.17, 34.77], [-1.89, 1.8, 33.15], [-2.37, 4.19, 31.96], [4.81, 5.19, 48.97], [4.33, 7.55, 47.78], [4.81, 5.19, 46.19], [4.33, 7.56, 44.68], [4.81, 5.19, 43.07], [4.33, 7.55, 41.88], [4.81, 5.19, 39.09], [4.33, 7.56, 37.89], [4.81, 5.19, 36.28], [4.34, 7.56, 34.78], [4.81, 5.19, 33.16], [4.33, 7.56, 31.98]], "largest_force_eV_per_A": 0.04}, "notes_on_the_results": {"warnings": ["r²SCAN all but closes InAs's gap, so its edges are less sure.", "The Fermi level has reached r²SCAN's own conduction band, whose carriers hold it back, so the barriers are less sure. The edges are read just behind the relaxed atoms.", "A negative barrier's size isn't reliable, since the edges were corrected after the charge had settled, and the k-mesh misses the band's extremum. It means that there is little or no barrier, and that the other is about the gap."]}, "run_times": ["structure search with the learned potential PET-MAD and D3 (196 atoms): 238 s on 16 vCPUs (AMD EPYC).", "r²SCAN+rVV10 potentials and edges of a bulk crystal in our DFT code (2 atoms): 4 s on 16 vCPUs (AMD EPYC).", "HSE06 band edges of a bulk crystal in our DFT code (2 atoms): 6 s on 16 vCPUs (AMD EPYC).", "r²SCAN+rVV10 relaxation of a slab in our DFT code, 3 runs (88 to 196 atoms): 103 to 1,094 s each on 16 vCPUs (Intel Xeon).", "r²SCAN+rVV10 single point of a slab in our DFT code (196 atoms): 702 s on 60 vCPUs (Intel Xeon).", "r²SCAN+rVV10 single point of a slab in our DFT code, 2 runs (88 to 108 atoms): 93 to 187 s each on 16 vCPUs (AMD EPYC)."]}